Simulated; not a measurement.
{"material": "P6₃mc GaN(11-20) on Fd-3m MgAl₂O₄(111)", "family": "junctions of semiconductors and insulators", "design": {"substrate": "MgAl2O4", "film": "GaN", "fit": 1}, "method": "One abrupt interface between two stoichiometric slabs in vacuum, at 0 K, with the film strained to the substrate. Indices are on the axes of each space group's standard setting. Each crystal was relaxed beforehand in r²SCAN+rVV10 in VASP. The learned potential PET-MAD ranked its faces and endings, and with D3 chose the arrangement, and but for magnetic metals and some other magnets set the film's thinning and inner displacements and each slab's far face, which DFT holds as they are. r²SCAN+rVV10 in our DFT code (PAW, 480 eV, dipole correction) relaxed up to 6 Å on each side of the interface, and the same atoms of each slab alone, for up to three pairs of endings. The values are those of the pair with the highest work of separation less the cost of its two cuts, which is the potential's less what the bare slabs gain in DFT. Band edges are those of the unstrained bulk crystals in HSE06, plus any spin–orbit shift from r²SCAN in VASP, lined up by the atoms' potentials in each slab's middle, and followed to the interface along any field there.", "check_against_measurements": {"summary": "The valence offsets were compared with published measurements on 103 pairs, whatever face was measured, and the conduction offsets on 40, many of them derived from measured gaps. They were 0.91 and 0.93 eV off (root mean square). Half of the valence offsets were within 0.38 eV, but 19 missed by over 1 eV, and the worst by 3.9 eV. Sorted afterwards, those with a face that is said to be made neutral by a partly filled plane, or with a warning of a field, did no better than predicting no change, and those with a gap of over 6 eV were about 1.2 eV off. The work and the dipole are unchecked. About a fifth of the library was added after this comparison: most of its magnets, ordered alloys and semimetals, every crystal of over 24 atoms, and those with Pr, Nd or a noble gas.", "properties": {"valence offset": {"bar": "missed, with a mean error in a change of 0.92 eV, against a bar of 0.35 and 1.76 for predicting no change", "least_change_taken_as_resolved": "0.95 eV"}, "conduction offset": {"bar": "missed, with a mean error in a change of 0.70 eV, against a bar of 0.35 and 1.42 for predicting no change", "least_change_taken_as_resolved": "0.95 eV"}}}, "known_limit": "Our DFT code often warns that a k-mesh, which is shifted off Γ, lacks the crystal's symmetry. For 107 bulk crystals with that warning, the HSE06 gaps were within 0.1 eV of VASP's. Its effect on the slabs is untested.", "warnings": ["Nothing tests how far the two crystals would react in time, or whether this interface could be grown. Other faces, endings or oxygen contents can give very different values."], "caution": "Some of these results are doubtful; see the notes after them.", "substrate": {"formula": "MgAl2O4", "space_group": "Fd-3m", "lattice_lengths_A": [8.062, 8.062, 8.062], "face": "(111)", "cells_in_the_ending": 2, "outer_planes_before_relaxing": "Al, Mg₂ at 0.6 Å, O₈ at 1.3 Å, Al₆ at 2.3 Å", "on_the_relaxed_bare_face": "each element's outermost atom lies at a depth of 0.0 Å for Al, 0.3 Å for Mg and 0.6 Å for O", "hse06_gap_eV": 7.27, "r2scan_rvv10_gap_without_spin_orbit_coupling_eV": 6.22, "spin_orbit_coupling_included": false, "bare_ionisation_energy_eV": 5.28, "bare_electron_affinity_eV": -1.99}, "film": {"formula": "GaN", "space_group": "P6_3mc", "lattice_lengths_A": [3.182, 3.182, 5.183], "face": "(11-20)", "cells_in_the_ending": 1, "outer_planes_before_relaxing": "Ga₂N₂, Ga₂N₂ at 1.6 Å", "on_the_relaxed_bare_face": "each element's outermost atom lies at a depth of 0.0 Å for N and 0.2 Å for Ga", "note": "The lattice lengths are the unstrained crystal's, and the bare levels the strained film's.", "hse06_gap_eV": 3.2, "r2scan_rvv10_gap_without_spin_orbit_coupling_eV": 2.32, "spin_orbit_coupling_included": true, "bare_ionisation_energy_eV": 6.58, "bare_electron_affinity_eV": 3.38}, "fit": "2 cells of GaN(11-20) on 2 of MgAl₂O₄(111), with [1-100] along [1-10], in 56.3 Å² and 208 atoms; the film is strained by +3.4% and −4.8% in the plane and +0.3% along its normal", "values": {"valence_offset_eV": 0.86, "conduction_offset_eV": -3.21, "work_of_separation_J_per_m2": 2.09, "shortest_distance_across_A": 1.79, "interface_dipole_eV": 2.16, "alignment": "straddling (type I), with the lower conduction edge in GaN and the higher valence edge in GaN"}, "standard_errors": {"valence_offset_eV": 0.06, "conduction_offset_eV": 0.06, "interface_dipole_eV": 0.06}, "definitions": {"valence_offset_eV": "The film's valence edge less the substrate's.", "conduction_offset_eV": "The film's conduction edge less the substrate's.", "work_of_separation_J_per_m2": "The energy to part the interface into two relaxed slabs, with the film still strained.", "shortest_distance_across_A": "The shortest distance between an atom of the substrate and one of the film.", "interface_dipole_eV": "How far joining raises the film's levels against the substrate's, from where a common vacuum level puts them.", "standard_errors": "Rough allowances for tied endings, a field in a slab, charge in r²SCAN's bands or a semimetal's gap on the k-mesh. They aren't statistical, and leave out the method's own error."}, "search": ["the learned potential PET-MAD, with D3's dispersion, relaxed 32 placings, and has a work of separation of 2.07 J/m² for this one", "MgAl₂O₄(111) is made neutral by a partly filled outer plane, and ends, before relaxing and in 2 cells of its face, in Al, Mg₂ at 0.6 Å, O₈ at 1.3 Å, Al₆ at 2.3 Å", "GaN ends, before relaxing and in one cell of its face, in Ga₂N₂, Ga₂N₂ at 1.6 Å"], "other_endings": [], "bonding": "shortest distance across 1.79 Å (N–Al, the film's atom first); contacts within 1.17 times their covalent radii and 0.7 Å of both atoms' shortest: N–Al 1.8 per nm² at 1.79 Å, Ga–O 3.6 per nm² at 1.97–2.04 Å, N–Mg 3.6 per nm² at 2.11–2.19 Å, Ga–Mg 3.6 per nm² at 2.77–2.85 Å", "structure": {"cell_A": [[-2.85, 4.937, 0.0], [-8.551, -4.937, 0.0], [0.0, 0.0, 50.4]], "symbols": "Al Mg Mg O O O O O O O O Al Al Al Al Al Al O O O O O O O O Mg Mg Al Al Mg Mg O O O O O O O O Al Al Al Al Al Al O O O O O O O O Mg Mg Al Al Mg Mg O O O O O O O O Al Al Al Al Al Al O O O O O O O O Mg Mg Al Al Mg Mg O O O O O O O O Al Al Al Al Al Al O O O O O O O O Mg Mg Al Ga Ga N N Ga Ga N N Ga Ga N N Ga Ga N N Ga Ga N N Ga Ga N N Ga Ga N N Ga Ga N N Ga Ga N N Ga Ga N N Ga Ga N N Ga Ga N N Ga Ga N N Ga Ga N N Ga Ga N N Ga Ga N N Ga Ga N N Ga Ga N N Ga Ga N N Ga Ga N N Ga Ga N N Ga Ga N N Ga Ga N N Ga Ga N N", "substrate_atoms": 112, "positions_from_the_learned_potential_A": [[-5.71, 3.28, 6.65], [-8.65, 1.59, 7.03], [-2.75, 1.71, 7.1], [-7.18, -2.41, 7.73], [-4.18, -2.41, 7.45], [-8.53, -0.07, 7.73], [-4.41, 2.51, 7.44], [-9.87, -2.41, 7.77], [-2.88, -0.14, 7.43], [-2.87, 4.93, 7.76], [-5.69, 0.01, 7.76], [-4.37, -0.79, 8.74], [-4.16, 4.18, 8.76], [-5.72, 1.55, 8.74], [-9.93, -0.8, 8.63], [-7.17, -0.85, 8.6], [-8.51, -3.26, 8.63], [-2.85, -1.64, 9.52], [-8.52, -1.63, 9.71], [-6.94, 0.78, 9.87], [-7.32, -4.22, 9.86], [-5.65, -1.46, 9.87], [-1.31, 0.7, 9.86], [-4.38, 0.76, 9.81], [-2.9, 3.45, 9.86], [-8.59, 1.62, 10.44], [-2.81, 1.67, 10.49], [-8.54, -4.93, 11.04], [-5.72, -0.01, 11.06], [-5.7, 3.29, 11.55], [-8.55, -1.65, 11.6], [-4.43, -0.73, 12.28], [-1.27, -0.73, 12.28], [-5.7, 1.47, 12.28], [-10.13, -0.73, 12.28], [-6.97, -0.73, 12.28], [-8.55, -3.47, 12.28], [-5.7, -3.29, 12.41], [-2.85, 1.65, 12.41], [-1.43, 0.82, 13.38], [-7.13, -4.11, 13.38], [-2.85, 3.29, 13.38], [-7.13, 0.82, 13.38], [-4.28, 0.82, 13.38], [-5.7, -1.65, 13.38], [-0.0, -0.0, 14.36], [-5.7, -0.0, 14.36], [-4.12, 2.38, 14.48], [-4.43, -2.56, 14.48], [-2.85, 0.18, 14.48], [-6.97, -2.56, 14.48], [-1.58, 2.38, 14.48], [-8.55, 0.18, 14.48], [-2.85, -1.65, 15.13], [-8.55, -1.65, 15.13], [-5.7, -3.29, 15.71], [-2.85, 1.65, 15.71], [-0.0, -0.0, 16.29], [-5.7, -0.0, 16.29], [-1.58, 0.91, 16.94], [-6.97, -4.03, 16.94], [-2.85, 3.11, 16.94], [-7.28, 0.91, 16.94], [-4.12, 0.91, 16.94], [-5.7, -1.82, 16.94], [-2.85, -1.65, 17.06], [-8.55, -1.65, 17.06], [-7.13, -2.47, 18.04], [-4.28, -2.47, 18.04], [-8.55, 0.0, 18.04], [-4.28, 2.47, 18.04], [-1.43, 2.47, 18.04], [-2.85, -0.0, 18.04], [-5.7, -3.29, 19.01], [-2.85, 1.65, 19.01], [-9.82, -0.91, 19.14], [-1.58, -0.91, 19.14], [-8.55, -3.11, 19.14], [-4.12, -0.91, 19.14], [-7.28, -0.91, 19.14], [-5.7, 1.82, 19.14], [-0.01, -0.0, 19.79], [-5.69, 0.0, 19.8], [-2.84, -1.63, 20.34], [-8.55, -1.67, 20.38], [-8.58, 1.61, 20.95], [-2.81, 1.67, 20.97], [-7.27, -2.37, 21.6], [-4.15, -2.38, 21.53], [-8.54, -0.22, 21.59], [-4.44, 2.54, 21.51], [-9.76, -2.4, 21.67], [-2.85, -0.16, 21.57], [-0.06, 0.01, 21.69], [-5.69, 0.02, 21.76], [-4.19, -0.84, 22.64], [-4.26, 4.08, 22.77], [-5.68, 1.73, 22.61], [-10.04, -0.83, 22.73], [-7.15, -0.85, 22.65], [-8.52, -3.38, 22.77], [-5.72, 3.26, 23.58], [-8.44, -1.65, 23.87], [-7.01, 0.77, 23.8], [-10.03, 0.72, 23.59], [-5.66, -1.46, 23.77], [-1.24, 0.65, 23.92], [-4.36, 0.8, 23.83], [-2.86, 3.38, 23.63], [-5.82, -3.31, 24.34], [-2.7, 1.76, 24.4], [-5.69, 0.06, 24.66], [-9.69, 0.53, 43.51], [-2.52, 2.93, 43.51], [-2.81, 4.75, 43.75], [-3.98, 1.85, 43.75], [-8.26, -1.73, 42.19], [-0.92, 0.37, 42.19], [-1.37, 2.25, 42.14], [-2.58, -0.6, 42.15], [-9.69, 0.74, 40.53], [-2.34, 2.82, 40.53], [-2.81, 4.72, 40.56], [-4.01, 1.86, 40.56], [-8.27, -1.71, 38.96], [-0.91, 0.35, 38.96], [-1.38, 2.25, 38.96], [-2.58, -0.6, 38.96], [-9.69, 0.75, 37.36], [-2.34, 2.82, 37.36], [-2.8, 4.72, 37.36], [-4.01, 1.87, 37.36], [-8.27, -1.71, 35.77], [-0.91, 0.35, 35.77], [-1.38, 2.25, 35.77], [-2.58, -0.6, 35.77], [-9.69, 0.75, 34.17], [-2.34, 2.82, 34.17], [-2.8, 4.72, 34.17], [-4.01, 1.87, 34.17], [-8.27, -1.71, 32.57], [-0.91, 0.35, 32.57], [-1.38, 2.25, 32.57], [-2.58, -0.6, 32.57], [-9.72, 0.75, 30.96], [-2.31, 2.83, 30.97], [-2.82, 4.72, 30.93], [-4.0, 1.89, 31.03], [-8.27, -1.72, 29.29], [-0.9, 0.36, 29.29], [-1.37, 2.26, 29.37], [-2.58, -0.58, 29.43], [-9.73, 0.73, 27.65], [-2.26, 2.84, 27.74], [-2.83, 4.71, 27.6], [-3.96, 1.93, 27.97], [-8.41, -1.93, 25.84], [-1.02, 0.26, 25.92], [-1.49, 2.13, 26.16], [-2.62, -0.69, 26.28], [-5.42, 3.0, 43.51], [-6.8, 0.46, 43.51], [-7.08, 2.28, 43.75], [-8.25, -0.62, 43.75], [-3.99, 0.74, 42.19], [-5.2, -2.1, 42.19], [-5.65, -0.21, 42.14], [-6.85, -3.07, 42.15], [-5.42, 3.21, 40.53], [-6.62, 0.36, 40.53], [-7.09, 2.26, 40.56], [-8.28, -0.61, 40.56], [-3.99, 0.75, 38.96], [-5.19, -2.11, 38.96], [-5.65, -0.22, 38.96], [-6.86, -3.07, 38.96], [-5.42, 3.22, 37.36], [-6.61, 0.35, 37.36], [-7.08, 2.25, 37.36], [-8.28, -0.6, 37.36], [-3.99, 0.75, 35.77], [-5.19, -2.11, 35.77], [-5.65, -0.22, 35.77], [-6.86, -3.07, 35.77], [-5.42, 3.22, 34.17], [-6.61, 0.35, 34.17], [-7.08, 2.25, 34.17], [-8.28, -0.6, 34.17], [-3.99, 0.75, 32.57], [-5.19, -2.11, 32.57], [-5.65, -0.22, 32.57], [-6.86, -3.07, 32.57], [-5.4, 3.23, 31.01], [-6.64, 0.34, 31.01], [-7.06, 2.25, 31.02], [-8.3, -0.62, 30.93], [-3.99, 0.75, 29.52], [-5.22, -2.12, 29.52], [-5.68, -0.22, 29.42], [-6.87, -3.1, 29.32], [-5.36, 3.22, 27.85], [-6.74, 0.37, 27.88], [-7.04, 2.26, 27.95], [-8.33, -0.65, 27.58], [-3.83, 0.56, 26.76], [-5.35, -1.94, 26.72], [-5.57, -0.1, 26.44], [-6.76, -2.96, 26.17]], "relaxed_positions_A": [[-5.71, 3.28, 6.65], [-8.65, 1.59, 7.03], [-2.75, 1.71, 7.1], [-7.18, -2.41, 7.73], [-4.18, -2.41, 7.45], [-8.53, -0.07, 7.73], [-4.41, 2.51, 7.44], [-9.87, -2.41, 7.77], [-2.88, -0.14, 7.43], [-2.87, 4.93, 7.76], [-5.69, 0.01, 7.76], [-4.37, -0.79, 8.74], [-4.16, 4.18, 8.76], [-5.72, 1.55, 8.74], [-9.93, -0.8, 8.63], [-7.17, -0.85, 8.6], [-8.51, -3.26, 8.63], [-2.85, -1.64, 9.52], [-8.52, -1.63, 9.71], [-6.94, 0.78, 9.87], [-7.32, -4.22, 9.86], [-5.65, -1.46, 9.87], [-1.31, 0.7, 9.86], [-4.38, 0.76, 9.81], [-2.9, 3.45, 9.86], [-8.59, 1.62, 10.44], [-2.81, 1.67, 10.49], [-8.54, -4.93, 11.04], [-5.72, -0.01, 11.06], [-5.7, 3.29, 11.55], [-8.55, -1.65, 11.6], [-4.43, -0.73, 12.28], [-1.27, -0.73, 12.28], [-5.7, 1.47, 12.28], [-10.13, -0.73, 12.28], [-6.97, -0.73, 12.28], [-8.55, -3.47, 12.28], [-5.7, -3.29, 12.41], [-2.85, 1.65, 12.41], [-1.43, 0.82, 13.38], [-7.13, -4.11, 13.38], [-2.85, 3.29, 13.38], [-7.13, 0.82, 13.38], [-4.28, 0.82, 13.38], [-5.7, -1.65, 13.38], [0.0, 0.0, 14.36], [-5.7, 0.0, 14.36], [-4.12, 2.38, 14.48], [-4.43, -2.56, 14.48], [-2.85, 0.18, 14.48], [-6.97, -2.56, 14.48], [-1.58, 2.38, 14.48], [-8.55, 0.18, 14.48], [-2.85, -1.65, 15.13], [-8.55, -1.65, 15.13], [-5.7, -3.29, 15.71], [-2.85, 1.65, 15.71], [0.0, 0.0, 16.29], [-5.7, 0.0, 16.29], [-1.58, 0.91, 16.94], [-6.97, -4.03, 16.94], [-2.85, 3.11, 16.94], [-7.28, 0.91, 16.94], [-4.12, 0.91, 16.94], [-5.7, -1.82, 16.94], [-2.85, -1.65, 17.06], [-8.55, -1.65, 17.06], [-7.13, -2.47, 18.04], [-4.28, -2.47, 18.04], [-8.55, 0.0, 18.04], [-4.28, 2.47, 18.04], [-1.43, 2.47, 18.04], [-2.85, 0.0, 18.04], [-5.7, -3.29, 19.01], [-2.85, 1.65, 19.01], [-9.82, -0.91, 19.14], [-1.58, -0.91, 19.14], [-8.55, -3.11, 19.14], [-4.12, -0.91, 19.14], [-7.28, -0.91, 19.14], [-5.7, 1.82, 19.14], [-0.01, -0.0, 19.78], [-5.69, 0.0, 19.8], [-2.84, -1.63, 20.34], [-8.55, -1.66, 20.38], [-8.59, 1.61, 20.95], [-2.81, 1.68, 20.95], [-7.27, -2.36, 21.61], [-4.15, -2.38, 21.54], [-8.54, -0.21, 21.61], [-4.44, 2.55, 21.52], [-9.78, -2.39, 21.68], [-2.85, -0.15, 21.57], [-0.06, 0.01, 21.69], [-5.69, 0.03, 21.78], [-4.2, -0.84, 22.65], [-4.27, 4.09, 22.76], [-5.69, 1.74, 22.62], [-10.04, -0.81, 22.74], [-7.16, -0.84, 22.66], [-8.53, -3.37, 22.75], [-5.72, 3.27, 23.59], [-8.45, -1.64, 23.88], [-7.02, 0.78, 23.81], [-10.06, 0.74, 23.61], [-5.66, -1.45, 23.79], [-1.26, 0.67, 23.9], [-4.36, 0.81, 23.85], [-2.87, 3.42, 23.67], [-5.82, -3.31, 24.34], [-2.71, 1.78, 24.39], [-5.69, 0.07, 24.68], [-9.69, 0.51, 43.52], [-2.52, 2.91, 43.52], [-2.8, 4.73, 43.76], [-3.98, 1.83, 43.76], [-8.26, -1.75, 42.2], [-0.92, 0.35, 42.2], [-1.37, 2.24, 42.15], [-2.57, -0.62, 42.15], [-9.69, 0.72, 40.54], [-2.34, 2.81, 40.54], [-2.81, 4.71, 40.57], [-4.0, 1.84, 40.57], [-8.26, -1.73, 38.97], [-0.91, 0.33, 38.97], [-1.38, 2.23, 38.97], [-2.58, -0.62, 38.97], [-9.69, 0.74, 37.37], [-2.33, 2.8, 37.37], [-2.8, 4.7, 37.37], [-4.0, 1.85, 37.37], [-8.26, -1.73, 35.78], [-0.91, 0.33, 35.77], [-1.38, 2.23, 35.77], [-2.58, -0.62, 35.78], [-9.69, 0.74, 34.18], [-2.33, 2.8, 34.18], [-2.8, 4.7, 34.18], [-4.0, 1.85, 34.18], [-8.26, -1.73, 32.58], [-0.91, 0.33, 32.58], [-1.38, 2.23, 32.58], [-2.58, -0.62, 32.58], [-9.71, 0.73, 30.96], [-2.3, 2.81, 30.97], [-2.82, 4.7, 30.94], [-3.99, 1.87, 31.03], [-8.27, -1.74, 29.3], [-0.89, 0.34, 29.29], [-1.36, 2.24, 29.38], [-2.57, -0.6, 29.44], [-9.73, 0.72, 27.66], [-2.25, 2.83, 27.75], [-2.82, 4.69, 27.61], [-3.95, 1.91, 27.97], [-8.41, -1.95, 25.83], [-1.0, 0.22, 25.88], [-1.49, 2.1, 26.18], [-2.59, -0.73, 26.28], [-5.41, 2.98, 43.52], [-6.8, 0.45, 43.52], [-7.08, 2.26, 43.76], [-8.25, -0.64, 43.76], [-3.98, 0.72, 42.2], [-5.19, -2.12, 42.2], [-5.65, -0.23, 42.15], [-6.85, -3.09, 42.15], [-5.41, 3.19, 40.54], [-6.62, 0.34, 40.54], [-7.08, 2.24, 40.57], [-8.28, -0.63, 40.57], [-3.99, 0.74, 38.97], [-5.18, -2.13, 38.97], [-5.65, -0.24, 38.97], [-6.85, -3.09, 38.97], [-5.41, 3.2, 37.37], [-6.61, 0.33, 37.37], [-7.08, 2.23, 37.37], [-8.28, -0.62, 37.37], [-3.99, 0.74, 35.78], [-5.18, -2.13, 35.77], [-5.65, -0.24, 35.77], [-6.85, -3.09, 35.78], [-5.41, 3.2, 34.18], [-6.61, 0.33, 34.18], [-7.08, 2.23, 34.18], [-8.28, -0.62, 34.18], [-3.99, 0.74, 32.58], [-5.18, -2.13, 32.58], [-5.65, -0.24, 32.58], [-6.85, -3.09, 32.58], [-5.39, 3.21, 31.01], [-6.64, 0.33, 31.02], [-7.05, 2.23, 31.03], [-8.29, -0.63, 30.94], [-3.99, 0.73, 29.51], [-5.22, -2.14, 29.51], [-5.67, -0.24, 29.43], [-6.86, -3.12, 29.34], [-5.35, 3.19, 27.86], [-6.73, 0.35, 27.88], [-7.03, 2.24, 27.96], [-8.32, -0.66, 27.6], [-3.79, 0.56, 26.72], [-5.32, -1.95, 26.7], [-5.54, -0.11, 26.45], [-6.75, -2.96, 26.2]], "largest_force_eV_per_A": 0.051}, "notes_on_the_results": {"warnings": ["The slab of MgAl₂O₄ carries a field, by which its levels are put 0.38 eV lower at the interface than in its middle. The values are less sure for that.", "Alone, the slab of MgAl₂O₄ has states deep in its gap, as a face that isn't fully reconstructed does. Its bare levels, the dipole and the work may therefore be far from a real surface's, and so may the line-up where the crystals hardly bond."]}, "run_times": ["structure search with the learned potential PET-MAD and D3 (208 atoms): 836 s on 16 vCPUs (AMD EPYC).", "r²SCAN+rVV10 potentials and edges of a bulk crystal in our DFT code, 2 runs (4 to 14 atoms): 4 to 6 s each on 16 vCPUs (AMD EPYC, Intel Xeon).", "HSE06 band edges of a bulk crystal in our DFT code, 2 runs (4 to 14 atoms): 9 to 11 s each on 16 vCPUs (Intel Xeon).", "r²SCAN+rVV10 relaxation of a slab in our DFT code, 3 runs (96 to 208 atoms): 89 to 720 s each on 16 vCPUs (AMD EPYC, Intel Xeon).", "r²SCAN+rVV10 single point of a slab in our DFT code, 3 runs (96 to 208 atoms): 38 to 221 s each on 16 vCPUs (AMD EPYC)."]}